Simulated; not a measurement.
{"formula": "PbSn2Po3", "space_group": "Immm", "property": "orbital make-up of the electronic states", "method": {"name": "r²SCAN+rVV10, with Löwdin's projections of the states", "program": "our DFT code", "known_error": "In our tests on 61 crystals, our DFT code and VASP agreed within 0.05 eV on a centre and 1 point on a share nine times in ten, but another choice of orbitals often changes a share by 10 to 60% of itself, and typically moves a centre by 0.1 eV, or by 0.3 for an early metal's d and 0.7 for a metal's p."}, "notes": ["Our DFT code projects the states on free atoms' orbitals, made orthogonal by Löwdin's method, and our own script averages over energy, so counts and shares are approximate.", "A shell's centre is the mean energy of the middle 80% of its filled states, over all its element's atoms, and its marks are the means around their 10% and 90% points. Its count includes its share of the bonds, so a formally empty shell has one too.", "Energies are from the Fermi level, and states are counted down to −17 eV. A shell may have gaps between its marks, so its centre is a mean and needn't be a level. Weight in a distant band can pull a mark far out, and the centre too.", "Densities of states are of both spins, and are converged to about 5%, except beside narrow peaks and in dips. Those at the Fermi level are averaged over about 0.1 eV, so beside a steep edge they take in its tail.", "The rest of the states lies in shells that aren't named, such as most elements' outer s, or in no orbital, as between the atoms.", "These states are calculated without spin–orbit coupling, which would split Pb 6p, Po 6p and Sn 5p.", "The remaining notes are on the crystal's structure and ground state.", "Nearly all the compounds of Po from which the hull is built are copies of like elements' compounds, so a missing competing phase is likelier than usual."], "caution": "The crystal's structure or ground state is in some doubt; see the notes after the results.", "structure": {"cell": {"a": 4.608, "b": 6.53, "c": 13.835}, "sites": [["Pb", "2a", 0, 0, 0], ["Sn", "4i", 0, 0, 0.3349], ["Po", "2d", 0.5, 0, 0.5], ["Po", "4j", 0.5, 0, 0.1712]], "relaxed_in": "r²SCAN+rVV10", "starting_structure": "a guess, made by putting other elements into another crystal's structure, with its cell estimated from like compounds, by learned potentials and a fit to DFT's volumes"}, "values": {"filled_shells": {"Pb 6s": {"electrons_per_atom": 1.9, "centre_eV": -8.37, "lower_mark_eV": -9.7, "upper_mark_eV": -3.1}, "Pb 6p": {"electrons_per_atom": 1.9, "centre_eV": -3.29, "lower_mark_eV": -10.1, "upper_mark_eV": -1.2}, "Sn 5s": {"electrons_per_atom": 1.9, "centre_eV": -6.58, "lower_mark_eV": -8.5, "upper_mark_eV": -1.2}, "Sn 5p": {"electrons_per_atom": 2.0, "centre_eV": -3.28, "lower_mark_eV": -9.7, "upper_mark_eV": -1.3}, "Po 6p": {"electrons_per_atom": 4.2, "centre_eV": -2.67, "lower_mark_eV": -6.1, "upper_mark_eV": -0.9}}, "states_at_the_fermi_level_per_eV_per_atom": 0.009, "mean_states_per_eV_per_atom_in_ranges_from_the_fermi_level": {"−1.5 to 0 eV": 0.47, "−0.3 to 0 eV": 0.043, "0 to 0.3 eV": 0.021, "0 to 1.5 eV": 0.46}, "shares_at_the_fermi_level_percent": {"Po 6p": 30, "Sn 5p": 30, "Pb 6p": 15, "Sn 5s": 12, "Pb 6s": 2, "the rest": 11}, "states_at_the_fermi_level_per_eV_per_atom_of_its_element": {"Pb 6s": 0.001, "Pb 6p": 0.008, "Sn 5s": 0.003, "Sn 5p": 0.008, "Po 6p": 0.006}}, "ground_state": {"method": "r²SCAN+rVV10", "program": "our DFT code", "energy_above_hull_meV_per_atom": 8, "magnetic_order": "none"}, "notes_on_the_results": {"notes": ["Within 1.5 eV of the Fermi level the density of states, per eV and atom and averaged over about 0.1 eV, is highest (0.83) at +0.95 eV. Unaveraged, it is under 0.002, as in a gap or a very light band, from about −0.13 to +0.13 eV.", "The remaining notes are on the crystal's structure and ground state.", "The ground state's bands, in r²SCAN+rVV10, touch or overlap only slightly, and that functional can close a real gap."]}, "run_times": {"this_property": ["Our DFT code, r²SCAN+rVV10 single point with density of states (6 atoms, 7×7×7 k-mesh, 15×15×15 k-mesh for the density of states): 56 s on 16 vCPUs (Intel Xeon)."]}}